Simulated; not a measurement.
{"formula": "Ni5SnS2", "space_group": "I4/mmm", "property": "plasma frequency and Fermi velocity", "method": {"name": "r²SCAN+rVV10", "program": "The DFT code and BoltzTraP2 26.3.1", "known_error": "In our tests on 28 metals, its plasma frequencies missed the measured ones by 13% in the median and were mostly too high, most of all in the magnets Fe and FeSn, at 1.7 and 2.6 times the measured."}, "notes": ["BoltzTraP2 interpolated the bands from 456 irreducible k-points. The sums over the Fermi surface are at 300 K, without spin–orbit coupling. The plasma frequency is Drude's, unscreened. All electrons are taken to have one mean free path λ, which isn't calculated. Correlations that make electrons heavier are left out.", "These are the figures of the magnetic order that is given, and can change much with that order."], "caution": "The crystal's structure or ground state is in some doubt; see the notes after the results.", "values": {"plasma_frequency_eV": 3.09, "rms_fermi_velocity_1e5_m_per_s": 3.77, "resistivity_times_mean_free_path_1e-16_ohm_m2": 20.1, "lowest_plasma_frequency_eV": 0.73, "highest_plasma_frequency_eV": 3.75, "resistivity_times_mean_free_path_along_best_axis_1e-16_ohm_m2": 13.7, "resistivity_times_mean_free_path_along_worst_axis_1e-16_ohm_m2": 315}, "structure": {"cell": {"a": 3.635, "c": 17.271}, "sites": [["Ni", "2a", 0, 0, 0], ["Ni", "8g", 0, 0.5, 0.1092], ["Sn", "2b", 0, 0, 0.5], ["S", "4e", 0, 0, 0.1796]], "relaxed_in": "r²SCAN+rVV10", "starting_structure": "a guess, made by putting other elements into a known structure and scaling its cell"}, "ground_state": {"method": "r²SCAN+rVV10", "program": "dft", "energy_above_hull_meV_per_atom": 24, "magnetic_order": "antiferromagnetic", "kind_of_order_is_decided_in_this_method": false}, "notes_on_the_results": {"notes": ["The plasma frequency is 3.75 eV in the ab plane and 0.73 along c, with a root mean square of 3.09. On their own k-mesh, these sums have 0.37 states per eV and atom at the Fermi level.", "The resistivity times λ is 13.7 × 10⁻¹⁶ Ω m² in the ab plane and 315 along c, with a harmonic mean of 20.1.", "The remaining notes are on the crystal's structure and ground state.", "The magnetic order is undecided, since the lowest states are too close to rank with confidence. DFT often gives a metal weak moments that the real one lacks, so this one's may not be real."]}, "run_times": {"this_property": ["r²SCAN+rVV10 single point with band energies, 5 runs (8 atoms, 800 k-points, spin-polarised): from 19 s (bands at 72 k-points) to 42 s (bands at 456 k-points) on 16 vCPUs (AMD EPYC), summing to 2.6 min.", "BoltzTraP2, band interpolation and Boltzmann transport, 3 runs (8 atoms, 14 bands): from 5 s (72 irreducible k-points) to 7 s (456 irreducible k-points) on 4 vCPUs (Intel Xeon), summing to 18 s.", "Together these used 43 vCPU-minutes."]}}